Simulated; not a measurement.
{"formula": "Ba2Sr3Sb4", "space_group": "P2_1/c", "property": "surface energy and band edges", "of": {"face": "(0 0 1)", "termination": "half a plane of Sr, with Ba at 0.39 Å beneath it as cut"}, "method": {"name": "r²SCAN+rVV10 on a slab", "program": "dft"}, "notes": ["The cut leaves half of one plane on each side, and a face that ends in a whole plane can have very different values.", "The slab is bare and stoichiometric. A learned potential (PET-OMat) chose its cut and starting positions, from which r²SCAN+rVV10 relaxed it, with its middle held.", "The values leave out spin–orbit coupling.", "The remaining notes are on the crystal's structure and ground state.", "Without spin–orbit coupling, a narrow gap in r²SCAN+rVV10 of a compound of Sb, Te, Hg or Tl can be too wide as well as too narrow."], "caution": "Some of these results are doubtful; see the notes after them.", "structure": {"cell": {"a": 9.361, "b": 8.828, "c": 8.778, "beta": 113.43}, "sites": [["Ba", "4e", 0.311, 0.182, 0.4521], ["Sr", "2a", 0, 0, 0], ["Sr", "4e", 0.2797, 0.6534, 0.2858], ["Sb", "4e", 0.0021, 0.1171, 0.6171], ["Sb", "4e", 0.3999, 0.5369, 0.6772]], "relaxed_in": "r²SCAN+rVV10", "starting_structure": "a guess, made by putting other elements into another crystal's structure, and relaxing or resizing it with learned potentials", "slab": {"atoms": 72, "thickness_A": 16.1, "surface_cell": {"a": 9.36, "b": 17.66, "gamma": 90.0}}}, "values": {"surface_energy_J_per_m2": null, "ionisation_energy_eV": null, "electron_affinity_eV": null}, "ground_state": {"method": "r²SCAN+rVV10", "program": "dft", "energy_above_hull_meV_per_atom": 0, "magnetic_order": "none"}, "notes_on_the_results": {"notes": ["More than 3.5 Å below the face, neighbouring atoms move 0.6 Å against each other as the slab relaxes, so it may no longer be a piece of this crystal. So its figures are unreliable, and none is given as a value.", "The cut breaks 8.5 Sr–Sb (3.33 to 3.53 Å), 7.3 Ba–Sb (3.54 to 3.76 Å) and 1.2 Sb–Sb (2.90 Å) bonds per nm², besides 4.8 Ba–Sr (3.88 to 4.20 Å) and 1.2 Sr–Sr (4.02 Å) contacts, for the two new faces together."], "on_the_method": {"known_error": "None applies, since it gives no value."}}, "run_times": {"this_property": ["The learned potential PET-OMat, first guess at the structure, which DFT may not use (18 atoms): 8 s on 4 vCPUs (Intel Xeon).", "The learned potential PET-OMat, screening and relaxations of candidate slabs, 3 runs (at most 128 atoms): from 38 s (1 face) to 3.8 min (15 faces) on 16 vCPUs, summing to 6.7 min.", "r²SCAN+rVV10 relaxation in a fixed cell, 9 runs (cell with vacuum): from 45 s (36 atoms, 9 k-points, 4 steps) to 5.9 min (54 atoms, 20 k-points, 7 steps) on 16 vCPUs (Intel Xeon), summing to 26 min.", "r²SCAN+rVV10 single point, 16 runs: from 12 s (36 atoms, 4 k-points, cell with vacuum) to 6.4 min (54 atoms, 42 k-points, cell with vacuum) on 16 vCPUs, summing to 33 min.", "r²SCAN+rVV10 single point with band energies, 5 runs: from 11 s (18 atoms, 3×3×3 k-mesh, bands at 1 k-point) to 5.9 min (54 atoms, 12 k-points, bands at 17 k-points, cell with vacuum) on 16 vCPUs, summing to 12 min.", "HSE06 single point with band energies (18 atoms, 3×3×3 k-mesh, bands at 8 k-points): 57 s on 32 vCPUs (Intel Xeon).", "HSE06 single point, 2 runs (36 atoms, 4 k-points, cell with vacuum): 1.8 to 2.1 min each on 16 vCPUs (Intel Xeon).", "Together these used 22 vCPU-hours.", "These runs were for 4 cuts of its faces together."]}}